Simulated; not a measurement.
{"reaction": "CoCl2 + Si2H6 → Co(SiH3)Cl + SiH3Cl", "what": "Silylation in the gas: Cl on Co changes places with SiH3 on the Si of Si2H6.", "about": "One reaction of two uncharged molecules in the gas. The first is a precursor for atomic layer or chemical vapour deposition, a fragment of one or the product of its earlier exchanges, and the other a co-reactant, etchant, by-product or radical that it may meet. Such reactions run where doses overlap, and are only analogues of those on a surface. The reaction was listed by rule, so the same pair may react faster in another way, and its molecules may never have been made. Each is taken as a monomer, though some, such as BH3 and many of Al's, dimerise. Formulas show which atoms are joined, and no multiple bonds.", "method": {"program": "PySCF 2.15.1, in Gaussian basis sets with density fitting. Elements beyond Kr have scalar-relativistic core potentials, and lighter ones no relativity.", "search": "The learned potential OrbMol-v2 searched each molecule's shapes, conformers and spins. It sought the path from random guesses with the bonds half made, and by drawing the free molecules together, and followed each saddle down on both sides. Isomers of one complex are taken to interconvert freely.", "structures": "The lowest few forms of each molecule and the lowest path's saddles were relaxed in ωB97X-D3(BJ), in def2-TZVP with def2-SVP on C and H. So were that path's intermediates, and the reactants' complex and the deepest one where the potential binds them by over 34 kJ/mol, in one whole spin. That functional also gave the harmonic vibrations (by finite differences), the dipoles, the Mayer bond orders and the Hirshfeld charges, whose free atoms are spherical, spin-restricted Hartree–Fock ones.", "energies": "Single points on those structures in def2-TZVPD, with no counterpoise correction. ωB97M-V is the main method, and each molecule has the spin that is lowest in it. Open shells are unrestricted, and so is a singlet saddle, pair's complex or molecule with a partly filled d shell, where ωB97X-D3(BJ) finds that lower. Those states were tested for stability only in that functional, from which the others start. The d⁰ molecules of Cr, Ru and Os were tested too, unless a doubt says otherwise, but are taken as open shells only where all four functionals prefer that by 8 kJ/mol or more, since exact exchange favours it. Other singlet molecules are restricted and untested. r²SCAN has no exact exchange, and usually puts barriers too low. Spin–orbit coupling is left out, but for the levels of free O, OH and halogen atoms, which are from separate first-order PBE0 runs in our DFT code.", "CCSD(T)": "On restricted Hartree–Fock orbitals with a frozen core, in def2-TZVPP, plus MP2's change on going to def2-QZVPP. It isn't extrapolated to a complete basis. Transition metals' outer s and p shells, and the d shells of Ga to Br and In to I, are correlated in these valence bases with no counterpoise correction, which overbinds their saddles and complexes (by up to 26 kJ/mol, or 39%, in a few tests in MP2).", "thermal_terms": "Ideal gases at 1 bar, of rigid rotors with unscaled harmonic vibrations, each in one conformer. The entropy of modes under about 100 cm⁻¹ is damped by Grimme's formula. All the methods share these terms.", "rates": "Transition-state theory from the free reactants over each saddle, with Eckart's tunnelling. That is in series with their meeting, as hard spheres 5 Å across, and with the products' parting, by detailed balance with such a meeting (or for a single product, with its falling apart at kT/h). They're forward rates, in the limit of high pressure, with any complex in a steady state. An error of 10 kJ/mol changes one eightfold at 300 °C. The shared entropies' error can be tenfold too, and isn't in the spread."}, "known_errors": ["Against measurements on small molecules, ωB97M-V missed three of our five marks. Its reaction enthalpies are off by 7 kJ/mol on average (8%) in 27 cases with no transition metal, which passed, and by 20 (24%) in 14 with one, which missed. Its 16 rates of abstraction are off threefold on average, which passed. Its 12 other rates are off twentyfold, and their changes between like cases by 106%, which missed. The worst are its only two of transition metals: Ti(NMe2)4 with NH3 is ten million times too slow, for no known reason, and Fe(CO)4 with H2, which changes spin, 20,000 times too fast. Its 20 activation energies are off by 7 kJ/mol (42%), which missed. In that order CCSD(T), which lacks that Ti case, is off by 6%, 16%, elevenfold, eightfold and 21%. Four more cases have no calculated rate. Nearly all the rates are of silanes and germanes, and none is of Mo, W, Ru, Rh or Ir, nor of an exchange between centres, a silylation, an addition to an oxo or a transfer of O.", "In 47 random cases with a rate, most of them small, a separate search from other random starts gave one over ten times higher in 1 (2%), by 300,000 times, and over ten times lower in 2.", "DFT refines only the potential's lowest saddle for a stage, unless that fails. "], "molecules": {"CoCl2": {"spin": "quartet", "reacting_bonds": ["Co–Cl 2.09 Å, order 1.13"], "charges_e": ["Co +0.44"], "dipole_D": 0.0, "symmetry_number": 2}, "Si2H6": {"spin": "singlet", "reacting_bonds": ["Si–Si 2.33 Å, order 0.95"], "charges_e": ["Si +0.20"], "dipole_D": 0.0, "symmetry_number": 6}, "Co(SiH3)Cl": {"spin": "quartet", "reacting_bonds": ["Co–Si 2.40 Å, order 0.96"], "charges_e": ["Co +0.44"], "dipole_D": 1.16, "symmetry_number": 3}, "SiH3Cl": {"spin": "singlet", "reacting_bonds": ["Si–Cl 2.05 Å, order 1.13"], "charges_e": ["Si +0.34"], "dipole_D": 1.34, "symmetry_number": 3}}, "reaction_enthalpy_at_298_K_kJ_mol": {"ωB97M-V": 50.0, "PW6B95-D3(BJ)": 53.3, "PBE0-D3(BJ)": 52.6, "r²SCAN-D4": 63.1, "CCSD(T)": 54.4, "range": "13.1 kJ/mol, 24% of their mean size", "signs": "agree"}, "of_which_zero_point_kJ_mol": 0.2, "reaction_entropy_at_298_K_J_mol_K": 14.0, "ωB97M-V_reaction_free_energy_at_1_bar_kJ_mol": {"100 °C": 44.9, "200 °C": 43.7, "300 °C": 42.5, "400 °C": 41.5}, "paths": [{"whole_spin": "quartet", "tries": 240, "path": "The lowest found. A lower one may exist.", "stages": [{"saddle_between": "the reactants' complex and the products' complex, by descents in DFT", "imaginary_mode_cm-1": "254i", "enthalpy_over_the_free_reactants_at_298_K_kJ_mol": {"ωB97M-V": 79.3, "PW6B95-D3(BJ)": 63.2, "PBE0-D3(BJ)": 62.0, "r²SCAN-D4": 41.9, "CCSD(T)": 76.6, "range": "37.4 kJ/mol, 58% of their mean size", "signs": "agree"}, "of_which_zero_point_kJ_mol": 5.4, "entropy_at_298_K_J_mol_K": -146.0, "parting": ["Co–Cl 2.35 Å, order 0.52", "Si–Si 2.66 Å, order 0.45"], "forming": ["Co–Si 2.48 Å, order 0.58", "Si–Cl 2.29 Å, order 0.68"], "other_bonds_between_the_two": ["Co–Si 2.34 Å, order 0.52", "Co–H 1.85 Å, order 0.26"], "charge_on_the_first_reactants_atoms_e": -0.11, "spin_on_them": 2.75, "structure_Å": "Co 0.00 0.00 0.00; Cl 0.85 0.18 1.94; Cl -1.75 -0.74 -1.39; Si 0.16 2.00 -1.46; H 1.55 2.49 -1.61; H -0.59 2.83 -0.47; H -0.55 2.15 -2.76; Si 0.37 -0.53 -2.25; H 0.11 -1.74 -3.07; H 1.13 -1.06 -1.01; H 1.23 0.30 -3.12"}], "lowest_complexes_found": [{"what": "the reactants' complex", "enthalpy_over_the_free_reactants_at_298_K_kJ_mol": {"ωB97M-V": -33.1, "PW6B95-D3(BJ)": -44.2, "PBE0-D3(BJ)": -44.0, "r²SCAN-D4": -47.8, "range": "14.7 kJ/mol, 35% of their mean size", "signs": "agree"}, "entropy_at_298_K_J_mol_K": -139.1, "parting": ["Co–Cl 2.18 Å, order 0.89", "Si–Si 2.34 Å, order 0.88"], "forming": ["Co–Si 2.75 Å, order 0.23", "Si–Cl 3.36 Å, order 0.04"], "other_bonds_between_the_two": ["Co–H 1.93 Å, order 0.21", "Co–Si 2.75 Å, order 0.23", "Co–H 1.93 Å, order 0.21"], "charge_on_the_first_reactants_atoms_e": -0.25, "spin_on_them": 2.88}]}], "rates": {"°C": [100, 200, 300, 400], "log10_rate_constant_cm3_per_molecule_and_s": {"ωB97M-V": [-25.1, -22.6, -21.0, -19.8], "PW6B95-D3(BJ)": [-22.9, -20.8, -19.5, -18.5], "PBE0-D3(BJ)": [-22.7, -20.7, -19.4, -18.4], "r²SCAN-D4": [-19.9, -18.5, -17.6, -16.9], "CCSD(T)": [-24.8, -22.3, -20.7, -19.5], "range": [5.2, 4.1, 3.4, 2.9]}, "ωB97M-V_log10_chance_per_collision": [-15.7, -13.2, -11.6, -10.4], "ωB97M-V_limited_at_300_°C_by": "a saddle", "ωB97M-V_tunnelling_factor_at_the_highest_saddle": [1.0, 1.0, 1.0, 1.0]}, "run_times": ["search over shapes, conformers and spins, with the learned potential OrbMol-v2, 4 runs (3 to 8 atoms): 10 to 31 s each on 4 vCPUs (AMD EPYC, Intel Xeon).", "ωB97X-D3(BJ) relaxations and vibrations, and single points in four functionals, in PySCF, 2 runs (3 to 6 atoms): 1,022 to 1,130 s each on 16 vCPUs (AMD EPYC).", "ωB97X-D3(BJ) relaxations and vibrations, and single points in four functionals, in PySCF, 2 runs (5 to 8 atoms): 37 to 60 s each on 4 vCPUs (AMD EPYC).", "search for a reaction's path, with the learned potential OrbMol-v2, 2 runs (11 atoms): 313 to 494 s each on 16 vCPUs (AMD EPYC).", "ωB97X-D3(BJ) saddle search and vibrations, and single points in four functionals, in PySCF (11 atoms): 2,512 s on 8 vCPUs (AMD EPYC).", "ωB97X-D3(BJ) relaxation of a complex, its vibrations, and single points in four functionals, in PySCF (11 atoms): 1,723 s on 8 vCPUs (AMD EPYC).", "CCSD(T) in a triple-zeta basis, and MP2 in that and a quadruple-zeta one, in PySCF (11 atoms): 11,473 s on 16 vCPUs (AMD EPYC).", "CCSD(T) in a triple-zeta basis, and MP2 in that and a quadruple-zeta one, in PySCF, 2 runs (3 to 6 atoms): 379 to 779 s each on 8 vCPUs (AMD EPYC, Intel Xeon).", "CCSD(T) in a triple-zeta basis, and MP2 in that and a quadruple-zeta one, in PySCF, 2 runs (5 to 8 atoms): 24 to 59 s each on 4 vCPUs (AMD EPYC)."]}